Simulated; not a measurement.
{"subject": "Diffusion of Si's own atoms, at charge 0, along the Σ5 (001) twist boundary of Si (diamond)", "series": ["Diffusion of the host's own atoms along grain boundaries of Si (diamond), in which the boundary changes"], "method": "Plane-wave PAW r²SCAN, at a cutoff of 300 eV, with no spin–orbit coupling, zero-point energy, tunnelling or entropy. The periodic cell has 252 sites and one defect, 12.2 Å from its images. Its size is fixed, as are the atoms at its second boundary, 15.7 Å away on one side and 18.2 Å on the other side. The perfect crystal's cell has 216 sites, and meshes that are about as dense. A learned potential proposed the defect's forms and the hops between them, some of several atoms at once, within about 4.5 Å of the boundary. An optimiser of ours then relaxed on r²SCAN's forces the forms that might be lowest, and the forms and saddles of the lowest routes, aiming at 0.03 eV/Å, on 4 k-points and with a Gaussian smearing of 0.01 eV. Those runs had no spin. Hops in which atoms pass from site to site in a ring round the cell were left out. Each relaxed hop was traced from end to end, in steps that move no atom by more than about 0.7 Å, so a short one may have no points but its ends and its top. No frequencies were calculated. Each energy is a single point on 4 k-points, with a search for lower electronic states, extrapolated from a smearing of 0.01 eV. In the hybrids that search is the program's lighter one. The other methods are such single points on r²SCAN's deciding structures, on 4 k-points, scaled to their own volume of Si: HSE06 (300 eV, lengths × 0.999), DD-PBE0 (300 eV, lengths × 1.0024) and PBEsol (300 eV, lengths × 0.9978). Lengths, charges and moments are r²SCAN's. DD-PBE0 is a dielectric-dependent hybrid, whose share of exact exchange, 0.085, is one over r²SCAN's electronic permittivity of the host. Levels are means over the k-points, counted from the perfect crystal's valence edge. One with little share near the defect is the host's. A route is a chain of hops that carries the defect on without end, at least partly along the named direction, and its migration barrier is its highest point over that defect's lowest form. An activation energy adds the cost of forming that defect, with the host's atoms taken from or given to the perfect crystal.", "known_errors": "In random cases with a gap, a second search, twice as hard and on another potential, changed the easiest direction's value by 0.14 eV on average (10% of the mean value), and by over 0.1 eV in 2 of 12, and the other direction's by 0.05 eV on average (3% of the mean value), and by over 0.1 eV in 1 of 10. In tests, mostly of metals' grain boundaries, a new search in a cell of about twice the area changed the easiest direction's value by 0.15 eV on average (8% of the mean value), and by over 0.1 eV in 7 of 12, and the other direction's by 0.13 eV on average (6% of the mean value), and by over 0.1 eV in 3 of 11. One ordered boundary or interface at 0 K isn't a real one, which is more disordered and has many routes.", "lab_check": "Too few measurements could be compared to pass or fail our migration barriers in semiconductors. The mean error of r²SCAN was 1.39 eV for 5 activation energies of guests in polycrystalline Si, two of them of one guest (51% of their size, with 4 of ours too low). A dopant's measured one includes the cost of forming the defect that carries it, which a migration barrier doesn't. Counted instead from the dopant on its site, as we did only afterwards, As's two values are 30 and 33% too low.", "clean_boundary": {"method": "r²SCAN", "crystal": "diamond", "sigma": 5, "disorientation_deg": 36.87, "energy_J_m2": 0.833, "excess_volume_A": -0.2, "work_of_separation_J_m2": 2.68, "roomiest_hole_radius_A": 2.56, "roomiest_hole_radius_in_the_bulk_A": 2.36, "repeat_in_coincidence_cells": 1, "found_by": "A search of 7,243 trials on interatomic potentials, ranked by the learned PET-MAD, varied the grains' slide, the boundary's number of atoms and its repeat, at the crystal's composition. r²SCAN relaxed the lowest candidates, and this is the lowest of those that ended soundly, or the simplest that ties with it. Another form lies within 3% of its energy."}, "gap_of_the_perfect_crystal_eV": {"r²SCAN": 0.77, "HSE06": 1.13, "DD-PBE0": 0.99, "PBEsol": 0.47}, "doubts": ["Some of these results are doubtful; see the notes after them."], "in_the_perfect_crystal": [{"defect": "the Si vacancy", "searched": {"PET-MAD": {"starts": 5, "forms": 2, "paths": 6}, "r²SCAN": {"forms": 2, "paths": 1, "further_tops_looked_at": 1}}, "forms": [{"form": "A", "emptiest_Si_site_before_it_was_emptied": {"neighbours_A": {"Si": [2.36, 2.36, 2.36, 2.36]}, "next_atom_beyond_those_A": 3.85, "Voronoi_volume_A3": 20.2}, "nearest_atom_to_that_site_now_A": 2.09, "levels": {"r²SCAN": {"highest_filled": {"eV": -0.06, "share_near_the_defect": 0.19}, "lowest_empty": {"eV": 0.59, "share_near_the_defect": 0.39}}, "HSE06": {"highest_filled": {"eV": -0.03, "share_near_the_defect": 0.21}, "lowest_empty": {"eV": 0.92, "share_near_the_defect": 0.4}}}, "over_the_lowest_form_eV": {"r²SCAN": 0.0}}, {"form": "B", "emptiest_Si_site_before_it_was_emptied": {"neighbours_A": {"Si": [2.36, 2.36, 2.36, 2.36]}, "next_atom_beyond_those_A": 3.85, "Voronoi_volume_A3": 20.2}, "nearest_atom_to_that_site_now_A": 1.28, "host_atoms_well_off_their_sites": 1, "levels": {"r²SCAN": {"highest_filled": {"eV": 0.04, "share_near_the_defect": 0.17}, "lowest_empty": {"eV": 0.28, "share_near_the_defect": 0.28}, "cell_moment_muB": 2.0}}, "over_the_lowest_form_eV": {"r²SCAN": 0.29}}], "formation_energy_eV": {"r²SCAN": 4.06, "HSE06": 4.25, "DD-PBE0": 3.92, "PBEsol": 3.53}, "main_hops": [{"hop": 1, "between_forms": ["A", "B"], "atoms_that_move_A": [["Si", 1.05]], "Si_at_the_top": {"neighbours_A": {"Si": [2.65, 2.65, 2.66, 2.77, 2.77, 2.79]}, "next_atom_beyond_those_A": 3.99, "Voronoi_volume_A3": 20.3, "Bader_charge_e": 0.09, "moment_muB": 0.07}, "levels": {"r²SCAN": {"highest_filled": {"eV": 0.04, "share_near_the_defect": 0.28}, "lowest_empty": {"eV": 0.28, "share_near_the_defect": 0.44}, "cell_moment_muB": 2.0}, "HSE06": {"highest_filled": {"eV": 0.07, "share_near_the_defect": 0.3}, "lowest_empty": {"eV": 0.54, "share_near_the_defect": 0.48}, "cell_moment_muB": 2.0}}, "top": "Its higher end, as no barrier was found between the two.", "top_over_its_two_ends_eV": {"r²SCAN": [0.29, 0.0]}, "top_over_the_lowest_form_eV": {"r²SCAN": 0.29}}], "lowest_route_in_any_direction": {"hops_in_a_repeat": 4, "repeat_A": 3.85, "highest_hop": 1, "migration_barrier_eV": {"r²SCAN": 0.29, "HSE06": 0.38, "DD-PBE0": 0.33, "PBEsol": 0.17}}}, {"defect": "the Si interstitial", "searched": {"PET-MAD": {"starts": 64, "forms": 2, "paths": 94}, "r²SCAN": {"forms": 2, "paths": 22, "further_tops_looked_at": 22}}, "forms": [{"form": "A", "Si_atom_farthest_off_a_site": {"neighbours_A": {"Si": [2.37, 2.37, 2.37, 2.37, 2.38, 2.38]}, "next_atom_beyond_those_A": 3.45, "Voronoi_volume_A3": 16.1, "from_the_nearest_Si_site_A": 2.25, "Bader_charge_e": -0.2}, "host_atoms_well_off_their_sites": 1, "levels": {"r²SCAN": {"highest_filled": {"eV": 0.15, "share_near_the_defect": 0.43}, "lowest_empty": {"eV": 0.96, "share_near_the_defect": 0.06}}, "HSE06": {"highest_filled": {"eV": 0.28, "share_near_the_defect": 0.45}, "lowest_empty": {"eV": 1.33, "share_near_the_defect": 0.05}}}, "over_the_lowest_form_eV": {"r²SCAN": 0.0}}, {"form": "B", "Si_atom_farthest_off_a_site": {"neighbours_A": {"Si": [2.32, 2.39, 2.48, 2.48, 2.88, 2.89, 2.89]}, "next_atom_beyond_those_A": 3.36, "Voronoi_volume_A3": 18.3, "from_the_nearest_Si_site_A": 1.39, "Bader_charge_e": -0.12}, "host_atoms_well_off_their_sites": 2, "levels": {"r²SCAN": {"highest_filled": {"eV": -0.02, "share_near_the_defect": 0.33}, "lowest_empty": {"eV": 0.75, "share_near_the_defect": 0.32}}, "HSE06": {"highest_filled": {"eV": 0.05, "share_near_the_defect": 0.39}, "lowest_empty": {"eV": 1.13, "share_near_the_defect": 0.31}}}, "over_the_lowest_form_eV": {"r²SCAN": 0.06}}], "formation_energy_eV": {"r²SCAN": 4.13, "HSE06": 4.18, "DD-PBE0": 3.82, "PBEsol": 3.26}, "main_hops": [{"hop": 1, "between_forms": ["A", "A"], "atoms_that_move_A": [["Si", 2.23], ["Si", 2.23]], "Si_at_the_top": {"neighbours_A": {"Si": [2.24, 2.31, 2.47, 2.55, 2.58, 2.82]}, "next_atom_beyond_those_A": 2.99, "Voronoi_volume_A3": 16.8}, "levels": {"r²SCAN": {"highest_filled": {"share_near_the_defect": 0.57}, "lowest_empty": {"eV": 0.82, "share_near_the_defect": 0.36}}, "HSE06": {"highest_filled": {"eV": 0.42, "share_near_the_defect": 0.59}, "lowest_empty": {"eV": 1.19, "share_near_the_defect": 0.34}}}, "top_over_its_two_ends_eV": {"r²SCAN": [0.28, 0.28]}, "top_over_the_lowest_form_eV": {"r²SCAN": 0.28}}], "lowest_route_in_any_direction": {"hops_in_a_repeat": 1, "repeat_A": 3.85, "highest_hop": 1, "migration_barrier_eV": {"r²SCAN": 0.28, "HSE06": 0.32, "DD-PBE0": 0.3}}}], "at_the_boundary": [{"defect": "the Si vacancy", "searched": {"PET-MAD": {"starts": 69, "forms": 27, "paths": 101}, "r²SCAN": {"forms": 17, "paths": 13, "further_tops_looked_at": 28}}, "forms": [{"form": "A", "emptiest_Si_site_before_it_was_emptied": {"height_A": 0.67, "neighbours_A": {"Si": [2.29, 2.31, 2.34, 2.36]}, "next_atom_beyond_those_A": 3.22, "Voronoi_volume_A3": 19.1}, "nearest_atom_to_that_site_now_A": 1.82, "host_atoms_well_off_their_sites": 2, "levels": {"r²SCAN": {"highest_filled": {"eV": -0.23, "share_near_the_defect": 0.11}, "lowest_empty": {"eV": 1.0, "share_near_the_defect": 0.14}}, "HSE06": {"highest_filled": {"eV": -0.21, "share_near_the_defect": 0.13}, "lowest_empty": {"eV": 1.37, "share_near_the_defect": 0.12}}}, "over_the_lowest_form_eV": {"r²SCAN": 0.0}}, {"form": "B", "emptiest_Si_site_before_it_was_emptied": {"height_A": 1.18, "neighbours_A": {"Si": [2.29, 2.37, 2.4, 2.42]}, "next_atom_beyond_those_A": 3.47, "Voronoi_volume_A3": 19.2}, "nearest_atom_to_that_site_now_A": 1.44, "host_atoms_well_off_their_sites": 2, "levels": {"r²SCAN": {"highest_filled": {"eV": -0.04, "share_near_the_defect": 0.22}, "lowest_empty": {"eV": 0.69, "share_near_the_defect": 0.04}}}, "over_the_lowest_form_eV": {"r²SCAN": 0.54}}, {"form": "C", "emptiest_Si_site_before_it_was_emptied": {"height_A": 1.8, "neighbours_A": {"Si": [2.3, 2.32, 2.37, 2.37]}, "next_atom_beyond_those_A": 3.54, "Voronoi_volume_A3": 19.8}, "nearest_atom_to_that_site_now_A": 1.94, "levels": {"r²SCAN": {"highest_filled": {"eV": -0.27, "share_near_the_defect": 0.01}, "lowest_empty": {"eV": 0.81, "share_near_the_defect": 0.27}}}, "over_the_lowest_form_eV": {"r²SCAN": 0.58}}, {"form": "D", "emptiest_Si_site_before_it_was_emptied": {"height_A": 1.69, "neighbours_A": {"Si": [2.3, 2.32, 2.37, 2.37]}, "next_atom_beyond_those_A": 3.54, "Voronoi_volume_A3": 19.8}, "nearest_atom_to_that_site_now_A": 1.93, "levels": {"r²SCAN": {"highest_filled": {"eV": -0.28, "share_near_the_defect": 0.02}, "lowest_empty": {"eV": 0.79, "share_near_the_defect": 0.27}}}, "over_the_lowest_form_eV": {"r²SCAN": 0.6}}, {"form": "E", "emptiest_Si_site_before_it_was_emptied": {"height_A": 1.77, "neighbours_A": {"Si": [2.26, 2.33, 2.34, 2.38]}, "next_atom_beyond_those_A": 3.22, "Voronoi_volume_A3": 18.9}, "nearest_atom_to_that_site_now_A": 1.39, "host_atoms_well_off_their_sites": 1, "levels": {"r²SCAN": {"highest_filled": {"eV": 0.01, "share_near_the_defect": 0.31}, "lowest_empty": {"eV": 0.33, "share_near_the_defect": 0.4}}}, "over_the_lowest_form_eV": {"r²SCAN": 0.7}}, {"form": "F", "emptiest_Si_site_before_it_was_emptied": {"height_A": 1.89, "neighbours_A": {"Si": [2.26, 2.33, 2.34, 2.38]}, "next_atom_beyond_those_A": 3.23, "Voronoi_volume_A3": 18.9}, "nearest_atom_to_that_site_now_A": 1.4, "host_atoms_well_off_their_sites": 1, "levels": {"r²SCAN": {"highest_filled": {"eV": 0.02, "share_near_the_defect": 0.31}, "lowest_empty": {"eV": 0.33, "share_near_the_defect": 0.4}}}, "over_the_lowest_form_eV": {"r²SCAN": 0.72}}, {"form": "G", "emptiest_Si_site_before_it_was_emptied": {"height_A": 1.7, "neighbours_A": {"Si": [2.29, 2.31, 2.33, 2.37]}, "next_atom_beyond_those_A": 3.47, "Voronoi_volume_A3": 19.2}, "nearest_atom_to_that_site_now_A": 1.84, "levels": {"r²SCAN": {"highest_filled": {"eV": -0.22, "share_near_the_defect": 0.09}, "lowest_empty": {"eV": 0.84, "share_near_the_defect": 0.28}}}, "over_the_lowest_form_eV": {"r²SCAN": 0.73}}, {"form": "H", "emptiest_Si_site_before_it_was_emptied": {"height_A": 1.81, "neighbours_A": {"Si": [2.29, 2.31, 2.33, 2.37]}, "next_atom_beyond_those_A": 3.47, "Voronoi_volume_A3": 19.2}, "nearest_atom_to_that_site_now_A": 1.86, "levels": {"r²SCAN": {"highest_filled": {"eV": -0.22, "share_near_the_defect": 0.09}, "lowest_empty": {"eV": 0.83, "share_near_the_defect": 0.28}}}, "over_the_lowest_form_eV": {"r²SCAN": 0.75}}, {"form": "I", "emptiest_Si_site_before_it_was_emptied": {"height_A": 1.57, "neighbours_A": {"Si": [2.33, 2.34, 2.35, 2.36]}, "next_atom_beyond_those_A": 3.6, "Voronoi_volume_A3": 20.1}, "nearest_atom_to_that_site_now_A": 2.03, "levels": {"r²SCAN": {"highest_filled": {"eV": -0.27, "share_near_the_defect": 0.02}, "lowest_empty": {"eV": 0.73, "share_near_the_defect": 0.34}}}, "over_the_lowest_form_eV": {"r²SCAN": 0.77}}, {"form": "J", "emptiest_Si_site_before_it_was_emptied": {"height_A": 0.83, "neighbours_A": {"Si": [2.29, 2.34, 2.35, 2.36]}, "next_atom_beyond_those_A": 3.22, "Voronoi_volume_A3": 19.4}, "nearest_atom_to_that_site_now_A": 1.51, "host_atoms_well_off_their_sites": 1, "levels": {"r²SCAN": {"highest_filled": {"eV": -0.2, "share_near_the_defect": 0.21}, "lowest_empty": {"eV": 0.26, "share_near_the_defect": 0.39}}}, "over_the_lowest_form_eV": {"r²SCAN": 0.95}}], "formation_energy_eV": {"r²SCAN": 1.6, "HSE06": 1.64, "DD-PBE0": 1.52, "PBEsol": 1.51}, "main_hops": [{"hop": 1, "between_forms": ["H", "G"], "atoms_that_move_A": [["Si", 2.07], ["Si", 2.05], ["Si", 1.71]], "Si_at_the_top": {"height_A": 1.2, "neighbours_A": {"Si": [2.52, 2.53, 2.54, 2.65, 2.76, 3.06]}, "next_atom_beyond_those_A": 3.76, "Voronoi_volume_A3": 19.5, "moment_muB": -0.01}, "levels": {"r²SCAN": {"highest_filled": {"eV": 0.03, "share_near_the_defect": 0.48}, "lowest_empty": {"eV": 0.25, "share_near_the_defect": 0.51}}}, "top_over_its_two_ends_eV": {"r²SCAN": [0.96, 0.98]}, "top_over_the_lowest_form_eV": {"r²SCAN": 1.71}}, {"hop": 2, "between_forms": ["D", "I"], "atoms_that_move_A": [["Si", 1.83], ["Si", 1.65]], "Si_at_the_top": {"height_A": 2.21, "neighbours_A": {"Si": [2.49, 2.5, 2.58, 2.68, 2.94, 3.04]}, "next_atom_beyond_those_A": 3.78, "Voronoi_volume_A3": 20.1, "moment_muB": -0.0}, "levels": {"r²SCAN": {"highest_filled": {"eV": -0.15, "share_near_the_defect": 0.33}, "lowest_empty": {"eV": 0.22, "share_near_the_defect": 0.44}}}, "top_over_its_two_ends_eV": {"r²SCAN": [1.28, 1.11]}, "top_over_the_lowest_form_eV": {"r²SCAN": 1.88}}, {"hop": 3, "between_forms": ["E", "I"], "atoms_that_move_A": [["Si", 1.86], ["Si", 1.15]], "Si_at_the_top": {"height_A": 2.46, "neighbours_A": {"Si": [2.41, 2.44, 2.51, 2.53]}, "next_atom_beyond_those_A": 3.13, "Voronoi_volume_A3": 19.5, "moment_muB": -0.02}, "levels": {"r²SCAN": {"highest_filled": {"eV": 0.1, "share_near_the_defect": 0.47}, "lowest_empty": {"eV": 0.22, "share_near_the_defect": 0.44}}, "HSE06": {"highest_filled": {"eV": 0.17, "share_near_the_defect": 0.5}, "lowest_empty": {"eV": 0.5, "share_near_the_defect": 0.46}, "cell_moment_muB": -2.0}}, "top_over_its_two_ends_eV": {"r²SCAN": [1.19, 1.12]}, "top_over_the_lowest_form_eV": {"r²SCAN": 1.89}}, {"hop": 4, "between_forms": ["J", "D"], "atoms_that_move_A": [["Si", 2.09], ["Si", 1.39]], "Si_at_the_top": {"height_A": 1.15, "neighbours_A": {"Si": [2.34, 2.43, 2.46]}, "next_atom_beyond_those_A": 2.96, "Voronoi_volume_A3": 20.7, "moment_muB": -0.0}, "levels": {"r²SCAN": {"highest_filled": {"eV": -0.03, "share_near_the_defect": 0.37}, "lowest_empty": {"eV": 0.08, "share_near_the_defect": 0.42}}, "HSE06": {"highest_filled": {"eV": 0.05, "share_near_the_defect": 0.41}, "lowest_empty": {"eV": 0.43, "share_near_the_defect": 0.47}}}, "top_over_its_two_ends_eV": {"r²SCAN": [0.95, 1.29]}, "top_over_the_lowest_form_eV": {"r²SCAN": 1.89}}], "lowest_route_along_[310]": {"hops_in_a_repeat": 9, "repeat_A": {"[310]": 8.61, "[-130]": 8.61}, "highest_hop": 4, "migration_barrier_eV": {"r²SCAN": 1.89, "HSE06": 2.02, "DD-PBE0": 1.85, "PBEsol": 1.55}}, "lowest_route_along_[-130]": {"hops_in_a_repeat": 9, "repeat_A": {"[310]": 8.61, "[-130]": 8.61}, "highest_hop": 4, "migration_barrier_eV": {"r²SCAN": 1.89, "HSE06": 2.02, "DD-PBE0": 1.85, "PBEsol": 1.55}}}, {"defect": "the Si interstitial", "searched": {"PET-MAD": {"starts": 312, "forms": 96, "paths": 1079}, "r²SCAN": {"forms": 14, "paths": 14, "further_tops_looked_at": 54}}, "forms": [{"form": "A", "Si_atom_farthest_off_a_site": {"height_A": 0.05, "neighbours_A": {"Si": [2.32, 2.32]}, "next_atom_beyond_those_A": 2.59, "Voronoi_volume_A3": 17.4, "from_the_nearest_Si_site_A": 1.85}, "host_atoms_well_off_their_sites": 1, "levels": {"r²SCAN": {"highest_filled": {"eV": 0.4, "share_near_the_defect": 0.47}, "lowest_empty": {"eV": 0.8, "share_near_the_defect": 0.43}}, "HSE06": {"highest_filled": {"eV": 0.5, "share_near_the_defect": 0.48}, "lowest_empty": {"eV": 1.14, "share_near_the_defect": 0.44}}}, "over_the_lowest_form_eV": {"r²SCAN": 0.0}}, {"form": "B", "Si_atom_farthest_off_a_site": {"height_A": 2.51, "neighbours_A": {"Si": [2.27, 2.3]}, "next_atom_beyond_those_A": 2.56, "Voronoi_volume_A3": 19.2, "from_the_nearest_Si_site_A": 1.8}, "host_atoms_well_off_their_sites": 1, "levels": {"r²SCAN": {"highest_filled": {"eV": 0.01, "share_near_the_defect": 0.45}, "lowest_empty": {"eV": 0.82, "share_near_the_defect": 0.4}}}, "over_the_lowest_form_eV": {"r²SCAN": 0.15}}, {"form": "C", "Si_atom_farthest_off_a_site": {"height_A": 2.19, "neighbours_A": {"Si": [2.32, 2.36, 2.36, 2.4, 2.6]}, "next_atom_beyond_those_A": 3.27, "Voronoi_volume_A3": 17.8, "from_the_nearest_Si_site_A": 1.47}, "host_atoms_well_off_their_sites": 3, "levels": {"r²SCAN": {"highest_filled": {"eV": -0.08, "share_near_the_defect": 0.29}, "lowest_empty": {"eV": 1.01, "share_near_the_defect": 0.1}}}, "over_the_lowest_form_eV": {"r²SCAN": 0.39}}, {"form": "D", "Si_atom_farthest_off_a_site": {"height_A": 2.4, "neighbours_A": {"Si": [2.32, 2.33, 2.47, 2.59]}, "next_atom_beyond_those_A": 2.96, "Voronoi_volume_A3": 18.5, "from_the_nearest_Si_site_A": 1.97}, "host_atoms_well_off_their_sites": 1, "levels": {"r²SCAN": {"highest_filled": {"eV": 0.14, "share_near_the_defect": 0.5}, "lowest_empty": {"eV": 0.97, "share_near_the_defect": 0.23}}}, "over_the_lowest_form_eV": {"r²SCAN": 0.43}}, {"form": "E", "Si_atom_farthest_off_a_site": {"height_A": 2.5, "neighbours_A": {"Si": [2.32, 2.33, 2.46, 2.58]}, "next_atom_beyond_those_A": 2.96, "Voronoi_volume_A3": 18.6, "from_the_nearest_Si_site_A": 1.97}, "host_atoms_well_off_their_sites": 1, "levels": {"r²SCAN": {"highest_filled": {"eV": 0.14, "share_near_the_defect": 0.5}, "lowest_empty": {"eV": 0.98, "share_near_the_defect": 0.24}}}, "over_the_lowest_form_eV": {"r²SCAN": 0.43}}, {"form": "F", "Si_atom_farthest_off_a_site": {"height_A": 2.17, "neighbours_A": {"Si": [2.3, 2.35, 2.36, 2.4, 2.59]}, "next_atom_beyond_those_A": 3.3, "Voronoi_volume_A3": 17.9, "from_the_nearest_Si_site_A": 1.45}, "host_atoms_well_off_their_sites": 4, "levels": {"r²SCAN": {"highest_filled": {"eV": 0.3, "share_near_the_defect": 0.34}, "lowest_empty": {"eV": 0.73, "share_near_the_defect": 0.34}}}, "over_the_lowest_form_eV": {"r²SCAN": 0.61}}, {"form": "G", "Si_atom_farthest_off_a_site": {"height_A": 1.32, "neighbours_A": {"Si": [2.46, 2.46, 2.5, 2.53, 2.67, 2.7, 2.81, 3.04]}, "next_atom_beyond_those_A": 3.18, "Voronoi_volume_A3": 17.2, "from_the_nearest_Si_site_A": 2.31}, "host_atoms_well_off_their_sites": 1, "levels": {"r²SCAN": {"highest_filled": {"eV": 0.51, "share_near_the_defect": 0.46}, "lowest_empty": {"eV": 0.93, "share_near_the_defect": 0.34}}}, "over_the_lowest_form_eV": {"r²SCAN": 0.64}}, {"form": "H", "Si_atom_farthest_off_a_site": {"height_A": 1.42, "neighbours_A": {"Si": [2.45, 2.46, 2.51, 2.55, 2.66, 2.69, 2.82, 3.03]}, "next_atom_beyond_those_A": 3.19, "Voronoi_volume_A3": 17.3, "from_the_nearest_Si_site_A": 2.3}, "host_atoms_well_off_their_sites": 1, "levels": {"r²SCAN": {"highest_filled": {"eV": 0.51, "share_near_the_defect": 0.46}, "lowest_empty": {"eV": 0.92, "share_near_the_defect": 0.35}}}, "over_the_lowest_form_eV": {"r²SCAN": 0.65}}, {"form": "I", "Si_atom_farthest_off_a_site": {"height_A": 2.17, "neighbours_A": {"Si": [2.25, 2.35, 2.42, 2.46]}, "next_atom_beyond_those_A": 2.93, "Voronoi_volume_A3": 18.9, "from_the_nearest_Si_site_A": 1.52}, "host_atoms_well_off_their_sites": 2, "levels": {"r²SCAN": {"highest_filled": {"eV": 0.05, "share_near_the_defect": 0.37}, "lowest_empty": {"eV": 0.82, "share_near_the_defect": 0.33}}}, "over_the_lowest_form_eV": {"r²SCAN": 0.86}}, {"form": "J", "Si_atom_farthest_off_a_site": {"height_A": 0.61, "neighbours_A": {"Si": [2.29, 2.29, 2.31]}, "next_atom_beyond_those_A": 2.72, "Voronoi_volume_A3": 18.1, "from_the_nearest_Si_site_A": 1.51}, "host_atoms_well_off_their_sites": 2, "levels": {"r²SCAN": {"highest_filled": {"eV": 0.18, "share_near_the_defect": 0.42}, "lowest_empty": {"eV": 0.69, "share_near_the_defect": 0.23}}}, "over_the_lowest_form_eV": {"r²SCAN": 0.99}}, {"form": "K", "Si_atom_farthest_off_a_site": {"height_A": 0.69, "neighbours_A": {"Si": [2.29, 2.29, 2.31]}, "next_atom_beyond_those_A": 2.71, "Voronoi_volume_A3": 18.1, "from_the_nearest_Si_site_A": 1.5}, "host_atoms_well_off_their_sites": 2, "levels": {"r²SCAN": {"highest_filled": {"eV": 0.18, "share_near_the_defect": 0.42}, "lowest_empty": {"eV": 0.69, "share_near_the_defect": 0.24}}}, "over_the_lowest_form_eV": {"r²SCAN": 1.0}}], "formation_energy_eV": {"r²SCAN": 2.5, "HSE06": 2.51, "DD-PBE0": 2.28, "PBEsol": 1.95}, "main_hops": [{"hop": 1, "between_forms": ["A", "E"], "atoms_that_move_A": [["Si", 2.18], ["Si", 1.78]], "Si_at_the_top": {"height_A": 2.56, "neighbours_A": {"Si": [2.25, 2.26, 2.31, 2.39]}, "next_atom_beyond_those_A": 3.11, "Voronoi_volume_A3": 19.3}, "levels": {"r²SCAN": {"highest_filled": {"eV": 0.33, "share_near_the_defect": 0.59}, "lowest_empty": {"eV": 0.97, "share_near_the_defect": 0.3}}}, "top_over_its_two_ends_eV": {"r²SCAN": [0.93, 0.5]}, "top_over_the_lowest_form_eV": {"r²SCAN": 0.93}}, {"hop": 2, "between_forms": ["A", "J"], "atoms_that_move_A": [["Si", 1.82], ["Si", 1.52]], "Si_at_the_top": {"height_A": 0.86, "neighbours_A": {"Si": [2.3, 2.31, 2.33]}, "next_atom_beyond_those_A": 2.6, "Voronoi_volume_A3": 18.5}, "levels": {"r²SCAN": {"highest_filled": {"eV": 0.18, "share_near_the_defect": 0.49}, "lowest_empty": {"eV": 0.69, "share_near_the_defect": 0.45}}}, "top": "Its higher end, as no barrier was found between the two.", "top_over_its_two_ends_eV": {"r²SCAN": [0.99, 0.0]}, "top_over_the_lowest_form_eV": {"r²SCAN": 0.99}}, {"hop": 3, "between_forms": ["G", "J"], "atoms_that_move_A": [["Si", 1.14], ["Si", 0.97]], "Si_at_the_top": {"height_A": 0.71, "neighbours_A": {"Si": [2.28, 2.3, 2.32]}, "next_atom_beyond_those_A": 2.66, "Voronoi_volume_A3": 19.1}, "levels": {"r²SCAN": {"highest_filled": {"eV": 0.2, "share_near_the_defect": 0.53}, "lowest_empty": {"eV": 0.84, "share_near_the_defect": 0.48}}}, "top_over_its_two_ends_eV": {"r²SCAN": [0.35, 0.0]}, "top_over_the_lowest_form_eV": {"r²SCAN": 0.99}}, {"hop": 4, "between_forms": ["A", "K"], "atoms_that_move_A": [["Si", 1.81], ["Si", 1.51]], "Si_at_the_top": {"height_A": 0.76, "neighbours_A": {"Si": [2.29, 2.31, 2.33]}, "next_atom_beyond_those_A": 2.6, "Voronoi_volume_A3": 18.4}, "levels": {"r²SCAN": {"highest_filled": {"eV": 0.18, "share_near_the_defect": 0.49}, "lowest_empty": {"eV": 0.69, "share_near_the_defect": 0.45}}, "HSE06": {"highest_filled": {"eV": 0.27, "share_near_the_defect": 0.51}, "lowest_empty": {"eV": 1.04, "share_near_the_defect": 0.46}}}, "top": "Its higher end, as no barrier was found between the two.", "top_over_its_two_ends_eV": {"r²SCAN": [1.0, 0.0]}, "top_over_the_lowest_form_eV": {"r²SCAN": 1.0}}, {"hop": 5, "between_forms": ["K", "H"], "atoms_that_move_A": [["Si", 1.16], ["Si", 0.99]], "Si_at_the_top": {"height_A": 0.76, "neighbours_A": {"Si": [2.29, 2.31, 2.33]}, "next_atom_beyond_those_A": 2.6, "Voronoi_volume_A3": 18.4}, "levels": {"r²SCAN": {"highest_filled": {"eV": 0.18, "share_near_the_defect": 0.48}, "lowest_empty": {"eV": 0.69, "share_near_the_defect": 0.44}}, "HSE06": {"highest_filled": {"eV": 0.27, "share_near_the_defect": 0.5}, "lowest_empty": {"eV": 1.04, "share_near_the_defect": 0.44}}}, "top": "Its higher end, as no barrier was found between the two.", "top_over_its_two_ends_eV": {"r²SCAN": [0.0, 0.35]}, "top_over_the_lowest_form_eV": {"r²SCAN": 1.0}}, {"hop": 6, "between_forms": ["E", "A"], "atoms_that_move_A": [["Si", 3.14], ["Si", 3.1]], "Si_at_the_top": {"height_A": 2.86, "neighbours_A": {"Si": [2.31, 2.45, 2.49, 2.61, 2.71, 2.87]}, "next_atom_beyond_those_A": 3.0, "Voronoi_volume_A3": 17.5}, "levels": {"r²SCAN": {"highest_filled": {"eV": 0.5, "share_near_the_defect": 0.54}, "lowest_empty": {"eV": 0.98, "share_near_the_defect": 0.33}}, "HSE06": {"highest_filled": {"eV": 0.63, "share_near_the_defect": 0.57}, "lowest_empty": {"eV": 1.35, "share_near_the_defect": 0.32}}}, "top_over_its_two_ends_eV": {"r²SCAN": [0.78, 1.21]}, "top_over_the_lowest_form_eV": {"r²SCAN": 1.21}}], "lowest_route_along_[310]": {"hops_in_a_repeat": 6, "repeat_A": {"[310]": 8.61, "[-130]": 0.0}, "highest_hop": 5, "migration_barrier_eV": {"r²SCAN": 1.0, "HSE06": 1.04, "DD-PBE0": 0.96, "PBEsol": 0.86}}, "lowest_route_along_[-130]": {"hops_in_a_repeat": 2, "repeat_A": {"[310]": 0.0, "[-130]": 8.61}, "highest_hop": 6, "migration_barrier_eV": {"r²SCAN": 1.21, "HSE06": 1.26, "DD-PBE0": 1.14, "PBEsol": 0.93}}}], "result": {"in the perfect crystal": {"carried_in_r²SCAN_by": "the Si vacancy", "activation_energy_eV": {"r²SCAN": 4.35, "HSE06": 4.5, "DD-PBE0": 4.12, "PBEsol": 3.58}}, "along [310]": {"carried_in_r²SCAN_by": "the Si interstitial", "activation_energy_eV": {"r²SCAN": 3.49, "HSE06": 3.55, "DD-PBE0": 3.24, "PBEsol": 2.81}}, "along [-130]": {"carried_in_r²SCAN_by": "the Si vacancy", "activation_energy_eV": {"r²SCAN": 3.5, "HSE06": 3.66, "DD-PBE0": 3.37, "PBEsol": 2.88}}, "easiest_direction_less_the_perfect_crystal_eV": {"r²SCAN": -0.86, "HSE06": -0.95, "DD-PBE0": -0.88}, "log10_rates": {"about": "The common logarithm of (kT/h) exp(−E/kT), per second, with that activation energy as E. The prefactor is assumed, and entropies and correlation are left out, so it may be off by a few powers of ten.", "at_400_C": {"easiest direction": {"r²SCAN": -13.0, "HSE06": -13.4, "DD-PBE0": -11.1, "PBEsol": -7.9, "spread": 5.5}, "perfect crystal": {"r²SCAN": -19.4, "HSE06": -20.5, "DD-PBE0": -17.7, "PBEsol": -13.7, "spread": 6.8}}, "at_1000_C": {"easiest direction": {"r²SCAN": -0.4, "HSE06": -0.6, "DD-PBE0": 0.6, "PBEsol": 2.3, "spread": 2.9}, "perfect crystal": {"r²SCAN": -3.8, "HSE06": -4.4, "DD-PBE0": -2.9, "PBEsol": -0.7, "spread": 3.7}}}}, "structures": {"of": "the Si interstitial, at the boundary, relaxed in r²SCAN", "cell_A": [[8.6081, 8.6081, 0.0], [-8.6081, 8.6081, 0.0], [1.5371, -4.3035, 33.903]], "boundary_at_z_A": 16.95, "symbols": "Si Si Si Si Si Si Si Si Si Si Si Si Si Si Si Si Si Si Si Si Si Si Si Si Si Si Si Si Si Si Si Si Si Si Si Si Si Si Si Si Si Si Si Si Si Si Si Si Si Si Si Si Si Si Si Si Si Si Si Si Si Si Si Si Si Si Si Si Si Si Si Si Si Si Si Si Si Si Si Si Si Si Si Si Si Si Si Si Si Si Si Si Si Si Si Si Si Si Si Si Si Si Si Si Si Si Si Si Si Si Si Si Si Si Si Si Si Si Si Si Si Si Si Si Si Si Si Si Si Si Si Si Si Si Si Si Si Si Si Si Si Si Si Si Si Si Si Si Si Si Si Si Si Si Si Si Si Si Si Si Si Si Si Si Si Si Si Si Si Si Si Si Si Si Si Si Si Si Si Si Si Si Si Si Si Si Si Si Si Si Si Si Si Si Si Si Si Si Si Si Si Si Si Si Si Si Si Si Si Si Si Si Si Si Si Si Si Si Si Si Si Si Si Si Si Si Si Si Si Si Si Si Si Si Si Si Si Si Si Si Si Si Si Si Si Si Si Si Si Si Si Si Si", "lowest_form_A": [[1.14, 3.51, 0.18], [2.29, 1.55, 0.42], [5.96, 2.1, 0.69], [6.83, 5.95, 0.91], [0.69, 0.08, 1.31], [4.99, 7.39, 1.31], [3.16, 5.95, 1.7], [4.03, 2.1, 1.92], [7.7, 1.55, 2.19], [0.24, 3.51, 2.43], [1.67, 7.29, 2.92], [7.29, 5.19, 3.05], [3.61, 4.06, 3.06], [4.88, 0.3, 3.14], [6.64, -4.01, 33.38], [7.92, -0.24, 33.46], [4.24, 0.88, 33.46], [9.86, 2.98, 33.59], [1.14, 12.12, 0.18], [2.29, 10.16, 0.42], [5.96, 10.71, 0.69], [6.83, 14.56, 0.91], [0.69, 8.69, 1.31], [4.99, 16.0, 1.31], [3.16, 14.56, 1.7], [4.03, 10.7, 1.92], [7.7, 10.16, 2.19], [0.24, 12.12, 2.43], [1.67, 15.9, 2.92], [7.29, 13.79, 3.05], [3.61, 12.67, 3.06], [4.88, 8.9, 3.14], [6.64, 4.6, 33.38], [7.92, 8.37, 33.46], [4.24, 9.49, 33.46], [9.86, 11.59, 33.59], [1.78, 3.25, 4.25], [6.74, 1.14, 4.28], [5.38, 4.72, 4.36], [8.67, 6.45, 4.38], [3.23, -0.5, 4.46], [2.49, 1.38, 5.62], [7.75, -0.43, 5.67], [4.34, 6.42, 5.68], [6.07, 2.94, 5.69], [0.9, 4.78, 5.77], [4.28, 2.15, 7.0], [6.02, 7.33, 7.03], [0.85, 0.48, 7.04], [7.77, 3.84, 7.07], [2.64, 5.58, 7.08], [6.88, 5.6, 8.38], [1.76, 7.34, 8.36], [5.15, 0.42, 8.37], [3.45, 3.85, 8.41], [8.6, 2.15, 8.48], [8.64, 6.46, 9.7], [5.16, 4.76, 9.74], [3.47, -0.43, 9.78], [6.85, 1.24, 9.77], [1.75, 3.02, 9.8], [5.95, 3.0, 11.04], [0.87, 4.77, 11.12], [7.78, -0.48, 11.12], [2.6, 1.29, 11.14], [4.31, 6.46, 11.14], [7.7, 3.79, 12.33], [2.56, 5.67, 12.51], [4.29, 2.19, 12.5], [0.87, 0.45, 12.5], [6.14, -1.39, 12.54], [5.42, 0.49, 13.71], [8.57, 2.18, 13.79], [3.27, 3.9, 13.85], [1.92, -1.08, 13.92], [6.79, 5.38, 13.75], [3.77, -0.24, 15.07], [5.06, 4.58, 15.13], [1.34, 3.43, 15.16], [6.95, 1.34, 15.26], [0.92, -1.48, 16.01], [4.59, 6.53, 16.29], [5.53, 2.72, 16.54], [3.64, 1.26, 16.93], [7.92, -0.06, 16.9], [1.78, 2.67, 17.31], [2.63, -2.08, 17.51], [6.3, -1.53, 17.78], [7.29, 5.22, 18.53], [8.89, 1.32, 18.55], [5.77, 3.47, 18.82], [2.19, 4.57, 18.67], [3.49, -0.28, 18.74], [9.03, 5.38, 20.05], [5.34, -1.13, 19.88], [3.85, 3.87, 20.07], [7.27, 2.18, 20.01], [1.83, 0.49, 20.08], [1.11, -1.35, 21.32], [6.35, 0.45, 21.29], [4.66, 5.69, 21.29], [2.88, 2.16, 21.37], [8.14, 3.79, 21.47], [2.9, -2.15, 22.66], [8.04, -0.47, 22.65], [6.36, 4.76, 22.67], [4.62, 1.28, 22.68], [1.21, 3.03, 22.76], [8.96, 1.24, 24.03], [3.76, -0.43, 24.04], [5.48, 3.03, 24.02], [7.2, -2.15, 24.05], [2.07, 4.76, 24.07], [7.22, 2.15, 25.36], [5.48, -1.3, 25.39], [8.94, -3.0, 25.39], [2.04, 0.43, 25.41], [3.78, 3.87, 25.43], [6.34, 0.43, 26.72], [8.08, 3.88, 26.74], [9.79, -1.31, 26.76], [4.66, -3.0, 26.78], [2.9, 2.15, 26.78], [8.05, -0.45, 28.08], [2.92, -2.15, 28.09], [4.64, 1.28, 28.12], [6.38, 4.74, 28.12], [9.78, 3.04, 28.14], [8.88, 1.27, 29.41], [3.76, -0.46, 29.46], [5.5, 3.02, 29.46], [2.08, 4.77, 29.49], [7.25, -2.15, 29.51], [2.01, 0.47, 30.74], [7.19, 2.12, 30.82], [5.46, -1.36, 30.83], [3.78, 3.86, 30.84], [9.04, -2.92, 30.89], [8.29, 3.8, 32.06], [2.86, 2.15, 32.14], [6.16, 0.42, 32.15], [4.79, -3.17, 32.23], [9.75, -1.06, 32.27], [1.78, 11.86, 4.25], [6.74, 9.74, 4.28], [5.38, 13.32, 4.36], [8.67, 15.06, 4.38], [3.23, 8.11, 4.46], [2.48, 9.99, 5.63], [7.76, 8.17, 5.68], [4.33, 15.02, 5.68], [6.07, 11.55, 5.69], [0.9, 13.38, 5.78], [4.28, 10.76, 7.01], [6.02, 15.93, 7.02], [0.83, 9.1, 7.05], [7.77, 12.45, 7.06], [2.65, 14.18, 7.09], [6.88, 14.2, 8.37], [1.78, 15.95, 8.38], [5.16, 9.04, 8.38], [3.46, 12.46, 8.42], [8.62, 10.76, 8.46], [8.64, 15.06, 9.7], [5.17, 13.36, 9.74], [3.45, 8.18, 9.77], [6.88, 9.88, 9.76], [1.75, 11.63, 9.81], [6.02, 11.64, 11.06], [0.86, 13.38, 11.12], [7.8, 8.14, 11.1], [2.6, 9.89, 11.14], [4.34, 15.06, 11.16], [7.74, 12.45, 12.41], [2.56, 14.3, 12.51], [4.35, 10.77, 12.44], [0.87, 9.05, 12.51], [6.11, 7.26, 12.46], [5.4, 9.1, 13.72], [8.57, 10.77, 13.82], [3.37, 12.48, 13.73], [1.88, 7.48, 13.92], [6.87, 13.98, 13.94], [3.73, 8.33, 15.06], [5.03, 13.18, 15.13], [1.45, 12.08, 14.98], [6.94, 9.95, 15.26], [8.38, 13.72, 15.78], [0.92, 7.07, 16.02], [4.56, 15.13, 16.28], [5.44, 11.28, 16.49], [3.58, 9.88, 16.87], [7.92, 8.56, 16.9], [1.68, 11.32, 17.26], [2.66, 6.52, 17.52], [6.3, 7.13, 17.79], [7.44, 13.72, 18.02], [8.89, 9.94, 18.54], [5.88, 12.04, 18.64], [2.16, 13.19, 18.67], [3.45, 8.37, 18.72], [8.96, 13.98, 19.86], [5.3, 7.53, 19.88], [3.95, 12.5, 19.95], [7.26, 10.78, 19.98], [1.82, 9.1, 20.1], [1.09, 7.22, 21.26], [6.34, 9.07, 21.29], [4.66, 14.28, 21.29], [2.93, 10.79, 21.32], [8.1, 12.44, 21.39], [2.88, 6.45, 22.64], [8.03, 8.15, 22.68], [6.35, 13.37, 22.67], [4.62, 9.9, 22.68], [1.27, 11.6, 22.77], [8.93, 9.88, 24.04], [3.74, 8.18, 24.02], [5.48, 11.64, 24.03], [7.2, 6.46, 24.06], [2.08, 13.36, 24.08], [7.2, 10.76, 25.38], [5.46, 7.31, 25.38], [8.94, 5.61, 25.39], [2.04, 9.02, 25.42], [3.79, 12.49, 25.43], [6.33, 9.03, 26.73], [8.08, 12.49, 26.74], [9.79, 7.31, 26.75], [4.66, 5.6, 26.76], [2.9, 10.76, 26.78], [8.05, 8.15, 28.08], [2.92, 6.45, 28.09], [4.64, 9.89, 28.13], [6.39, 13.35, 28.14], [9.78, 11.65, 28.14], [8.88, 9.88, 29.41], [3.76, 8.15, 29.47], [5.5, 11.63, 29.47], [2.08, 13.39, 29.48], [7.25, 6.46, 29.51], [2.01, 9.08, 30.74], [7.19, 10.72, 30.82], [5.46, 7.24, 30.83], [3.78, 12.47, 30.84], [9.04, 5.69, 30.89], [8.29, 12.41, 32.06], [2.86, 10.76, 32.14], [6.16, 9.02, 32.15], [4.79, 5.44, 32.23], [9.75, 7.55, 32.26], [7.92, 3.7, 16.9], [8.54, 5.22, 15.26]], "top_of_the_easiest_route_A": [[1.14, 3.51, 0.18], [2.29, 1.55, 0.42], [5.96, 2.1, 0.69], [6.83, 5.95, 0.91], [0.69, 0.08, 1.31], [4.99, 7.39, 1.31], [3.16, 5.95, 1.7], [4.03, 2.1, 1.92], [7.7, 1.55, 2.19], [0.24, 3.51, 2.43], [1.67, 7.29, 2.92], [7.29, 5.19, 3.05], [3.61, 4.06, 3.06], [4.88, 0.3, 3.14], [6.64, -4.01, 33.38], [7.92, -0.24, 33.46], [4.24, 0.88, 33.46], [9.86, 2.98, 33.59], [1.14, 12.12, 0.18], [2.29, 10.16, 0.42], [5.96, 10.71, 0.69], [6.83, 14.56, 0.91], [0.69, 8.69, 1.31], [4.99, 16.0, 1.31], [3.16, 14.56, 1.7], [4.03, 10.7, 1.92], [7.7, 10.16, 2.19], [0.24, 12.12, 2.43], [1.67, 15.9, 2.92], [7.29, 13.79, 3.05], [3.61, 12.67, 3.06], [4.88, 8.9, 3.14], [6.64, 4.6, 33.38], [7.92, 8.37, 33.46], [4.24, 9.49, 33.46], [9.86, 11.59, 33.59], [1.78, 3.24, 4.25], [6.74, 1.13, 4.28], [5.38, 4.71, 4.36], [8.67, 6.45, 4.38], [3.23, -0.5, 4.46], [2.49, 1.38, 5.64], [7.76, -0.44, 5.67], [4.35, 6.41, 5.68], [6.08, 2.94, 5.69], [0.91, 4.77, 5.78], [4.29, 2.14, 7.01], [6.04, 7.32, 7.03], [0.85, 0.48, 7.06], [7.77, 3.83, 7.07], [2.66, 5.57, 7.08], [6.9, 5.59, 8.37], [1.8, 7.34, 8.36], [5.17, 0.42, 8.39], [3.48, 3.85, 8.43], [8.62, 2.14, 8.47], [8.65, 6.45, 9.71], [5.19, 4.75, 9.75], [3.49, -0.45, 9.79], [6.89, 1.25, 9.78], [1.76, 3.01, 9.8], [6.03, 3.02, 11.06], [0.88, 4.78, 11.08], [7.82, -0.51, 11.11], [2.62, 1.27, 11.13], [4.38, 6.49, 11.13], [7.74, 3.83, 12.42], [2.58, 5.72, 12.43], [4.35, 2.15, 12.44], [0.91, 0.42, 12.51], [6.19, -1.42, 12.53], [5.46, 0.47, 13.69], [8.59, 2.14, 13.81], [3.37, 3.93, 13.66], [1.92, -1.14, 13.94], [6.86, 5.36, 13.94], [3.89, -0.45, 15.01], [5.02, 4.56, 15.11], [1.48, 3.41, 14.86], [6.97, 1.31, 15.26], [8.37, 5.07, 15.78], [0.93, -1.59, 16.02], [4.6, 6.5, 16.3], [5.47, 2.66, 16.46], [3.74, 1.11, 16.77], [7.91, -0.12, 16.9], [1.56, 1.59, 16.26], [2.68, -2.14, 17.5], [6.37, -1.67, 17.77], [7.43, 5.14, 18.02], [8.89, 1.3, 18.52], [5.89, 3.43, 18.61], [3.51, -0.29, 18.67], [8.97, 5.37, 19.84], [5.35, -1.16, 19.85], [3.97, 3.86, 19.95], [7.26, 2.16, 19.96], [1.88, 0.53, 20.05], [1.07, -1.36, 21.21], [6.34, 0.44, 21.26], [4.64, 5.66, 21.29], [2.93, 2.2, 21.32], [8.09, 3.84, 21.37], [2.85, -2.14, 22.61], [8.0, -0.42, 22.7], [6.34, 4.76, 22.66], [4.63, 1.29, 22.66], [1.23, 3.02, 22.74], [8.92, 1.3, 24.04], [3.73, -0.43, 24.0], [5.48, 3.02, 24.02], [7.18, -2.13, 24.07], [2.06, 4.76, 24.07], [7.2, 2.17, 25.39], [5.44, -1.29, 25.38], [8.92, -3.0, 25.39], [2.03, 0.43, 25.4], [3.78, 3.88, 25.42], [6.32, 0.44, 26.73], [8.07, 3.89, 26.76], [9.76, -1.31, 26.77], [4.64, -3.0, 26.77], [2.89, 2.16, 26.78], [8.02, -0.46, 28.09], [2.9, -2.15, 28.09], [4.62, 1.28, 28.12], [6.37, 4.75, 28.14], [9.77, 3.04, 28.14], [8.86, 1.27, 29.41], [3.75, -0.45, 29.46], [5.49, 3.02, 29.47], [2.08, 4.78, 29.48], [7.23, -2.15, 29.52], [2.0, 0.48, 30.74], [7.18, 2.12, 30.82], [5.45, -1.36, 30.84], [3.77, 3.86, 30.84], [9.03, -2.92, 30.89], [8.29, 3.8, 32.06], [2.85, 2.15, 32.14], [6.15, 0.41, 32.15], [4.79, -3.18, 32.24], [9.75, -1.06, 32.27], [1.78, 11.85, 4.25], [6.74, 9.74, 4.28], [5.38, 13.32, 4.36], [8.67, 15.06, 4.38], [3.23, 8.1, 4.46], [2.5, 9.99, 5.62], [7.76, 8.17, 5.68], [4.34, 15.02, 5.68], [6.08, 11.55, 5.68], [0.9, 13.38, 5.77], [4.29, 10.76, 7.0], [6.03, 15.93, 7.02], [0.86, 9.09, 7.04], [7.78, 12.44, 7.06], [2.64, 14.18, 7.08], [6.89, 14.2, 8.37], [1.78, 15.94, 8.38], [5.18, 9.05, 8.37], [3.45, 12.46, 8.41], [8.61, 10.76, 8.48], [8.66, 15.06, 9.66], [5.16, 13.37, 9.73], [3.49, 8.19, 9.76], [6.87, 9.87, 9.8], [1.75, 11.62, 9.81], [5.94, 11.64, 11.05], [0.88, 13.37, 11.13], [7.81, 8.12, 11.13], [2.61, 9.88, 11.14], [4.36, 15.05, 11.18], [7.7, 12.46, 12.31], [2.57, 14.27, 12.52], [4.29, 10.79, 12.49], [0.89, 9.03, 12.5], [6.16, 7.24, 12.55], [5.41, 9.11, 13.74], [8.54, 10.8, 13.68], [3.26, 12.48, 13.84], [1.91, 7.46, 13.91], [6.87, 13.9, 13.93], [3.76, 8.3, 15.08], [5.06, 13.05, 15.14], [1.33, 12.02, 15.16], [7.01, 9.93, 15.25], [8.52, 13.63, 15.7], [0.94, 7.04, 16.02], [4.64, 14.99, 16.28], [5.51, 11.2, 16.53], [3.63, 9.82, 16.91], [8.07, 8.61, 16.88], [1.78, 11.25, 17.3], [2.66, 6.57, 17.53], [6.34, 7.14, 17.77], [7.56, 13.56, 18.13], [8.68, 9.92, 18.77], [5.88, 11.97, 18.71], [2.2, 13.14, 18.67], [3.51, 8.35, 18.76], [8.96, 14.07, 20.02], [5.34, 7.45, 19.88], [3.95, 12.48, 19.99], [7.1, 10.7, 20.21], [1.83, 9.11, 20.08], [1.06, 7.31, 21.34], [6.22, 8.98, 21.42], [4.65, 14.28, 21.29], [2.9, 10.8, 21.33], [8.08, 12.44, 21.45], [2.86, 6.46, 22.65], [8.03, 8.13, 22.66], [6.33, 13.38, 22.7], [4.53, 9.88, 22.75], [1.21, 11.65, 22.73], [8.93, 9.86, 24.01], [3.69, 8.15, 24.07], [5.45, 11.63, 24.04], [7.19, 6.45, 24.05], [2.06, 13.38, 24.06], [7.2, 10.76, 25.36], [5.46, 7.31, 25.38], [8.92, 5.6, 25.4], [1.99, 9.03, 25.44], [3.76, 12.49, 25.43], [6.33, 9.04, 26.72], [8.07, 12.48, 26.74], [9.78, 7.31, 26.75], [4.65, 5.6, 26.77], [2.88, 10.77, 26.78], [8.04, 8.16, 28.08], [2.91, 6.46, 28.08], [4.63, 9.89, 28.12], [6.37, 13.35, 28.13], [9.77, 11.65, 28.13], [8.87, 9.88, 29.41], [3.75, 8.15, 29.46], [5.49, 11.63, 29.46], [2.07, 13.39, 29.49], [7.24, 6.46, 29.51], [2.0, 9.08, 30.74], [7.18, 10.73, 30.82], [5.45, 7.25, 30.83], [3.77, 12.47, 30.84], [9.03, 5.69, 30.89], [8.29, 12.41, 32.05], [2.85, 10.75, 32.14], [6.15, 9.02, 32.15], [4.79, 5.44, 32.23], [9.75, 7.55, 32.27], [2.18, 4.73, 18.82], [0.85, 3.23, 17.72]]}, "notes_on_the_results": {"doubts": ["For the Si vacancy, in the perfect crystal: the final single point at its highest point in any direction is magnetic, which lowers it by 0.08 eV in r²SCAN, and it wasn't relaxed in that state."]}, "run_times": ["search for forms and paths on the learned potential PET-MAD, 3 runs (217 to 253 atoms): 4 to 16,651 s each on 16 vCPUs (AMD EPYC).", "r²SCAN relaxations of forms, paths and saddles in the DFT code, 145 runs (215 to 253 atoms): 52 to 12,472 s each on 8 vCPUs (AMD EPYC, AMD EPYC 9755, Intel Xeon, Intel Xeon 6975P-C, Intel Xeon Platinum 8488C).", "search for forms and paths on the learned potential PET-MAD, 57 runs (215 to 253 atoms): 3 to 7,487 s each on 8 vCPUs (AMD EPYC, Intel Xeon).", "r²SCAN single point, with a search for lower electronic states, in the DFT code, 30 runs (251 to 253 atoms): 14 to 54 s each on one H100.", "HSE06 stresses of the perfect crystal, for its lattice, in the DFT code (2 atoms): 7 s on 16 vCPUs (AMD EPYC).", "HSE06 single point, with a search for lower electronic states, in the DFT code, 11 runs (216 to 253 atoms): 23 to 121 s each on one H100.", "r²SCAN electronic permittivity of the perfect crystal (2 atoms): 3 s on 16 vCPUs (AMD EPYC).", "DD-PBE0 stresses of the perfect crystal, for its lattice, in the DFT code (2 atoms): 12 s on 16 vCPUs (AMD EPYC).", "DD-PBE0 single point, with a search for lower electronic states, in the DFT code, 10 runs (217 to 253 atoms): 25 to 94 s each on one H100.", "PBEsol stresses of the perfect crystal, for its lattice, in the DFT code (2 atoms): 3 s on 16 vCPUs (AMD EPYC).", "PBEsol single point, with a search for lower electronic states, in the DFT code, 8 runs (251 to 253 atoms): 14 to 36 s each on one H100.", "r²SCAN single point, with a search for lower electronic states, in the DFT code (252 atoms): 15 s on one H200.", "HSE06 single point, with a search for lower electronic states, in the DFT code, 3 runs (215 to 252 atoms): 22 to 56 s each on one H200.", "DD-PBE0 single point, with a search for lower electronic states, in the DFT code, 4 runs (215 to 252 atoms): 26 to 92 s each on one H200.", "r²SCAN band edges of the perfect crystal (2 atoms): 3 s on 16 vCPUs (AMD EPYC).", "HSE06 band edges of the perfect crystal (2 atoms): 5 s on 16 vCPUs (AMD EPYC).", "DD-PBE0 band edges of the perfect crystal (2 atoms): 5 s on 16 vCPUs (AMD EPYC).", "PBEsol band edges of the perfect crystal (2 atoms): 3 s on 16 vCPUs (AMD EPYC).", "r²SCAN single point, with a search for lower electronic states, in the DFT code, 6 runs (215 to 217 atoms): 214 to 1,288 s each on 8 vCPUs (AMD EPYC, AMD EPYC 9755, Intel Xeon).", "PBEsol single point, with a search for lower electronic states, in the DFT code, 6 runs (215 to 217 atoms): 145 to 642 s each on 8 vCPUs (AMD EPYC, AMD EPYC 9755, Intel Xeon)."]}